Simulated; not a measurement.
{"formula": "Fr2NaGdF6", "space_group": "Fm-3m", "property": "magnetocrystalline anisotropy and orbital moments", "method": {"name": "r²SCAN with spin–orbit coupling, by second variation with a local stand-in for r²SCAN's exchange–correlation kernel in the spins' response", "program": "dft", "known_error": "We haven't tested its orbital moments against measurements."}, "notes": ["These values belong to the calculated collinear order, which may well not be the real one, and another order would have others.", "The crystal and its order are cubic, so to second order in the coupling no direction is favoured. The fourth-order constant that is left isn't calculated.", "Orbital moments are means over a site's atoms, within atomic spheres, in second variation, and positive where parallel to the atom's spin.", "The finest k-mesh has 64 points, with 113 empty bands and a smearing of 0.05 eV.", "The remaining notes are on the crystal's structure and ground state.", "Nearly all the compounds of Fr from which the hull is built are copies of like elements' compounds, so a missing competing phase is likelier than usual.", "The gap of a halide in r²SCAN is typically 25 to 35% too narrow, by our tests.", "With spin–orbit coupling a gap in r²SCAN is usually too narrow, so it needn't be nearer the real one than the gap without.", "r²SCAN can choose the wrong magnetic order, or give one to a crystal that really has none."], "caution": "The crystal's structure or ground state is in some doubt; see the notes after the results.", "structure": {"cell": {"a": 9.194}, "sites": [["Fr", "8c", 0.25, 0.25, 0.25], ["Na", "4a", 0, 0, 0], ["Gd", "4b", 0.5, 0.5, 0.5], ["F", "24e", 0.2578, 0, 0]], "relaxed_in": "r²SCAN", "starting_structure": "a guess, made by putting other elements into another crystal's structure, with its cell estimated from like compounds, by learned potentials and a fit to DFT's volumes"}, "values": {"anisotropy_constant_MJ_per_m3": null, "spin_magnetisation_T": 0.42, "orbital_moments_μB": {"spins along a": {"Gd": 0.011}}}, "ground_state": {"method": "r²SCAN", "program": "dft", "energy_above_hull_meV_per_atom": 0, "magnetic_order": "ferromagnetic", "kind_of_order_is_decided_in_this_method": false}, "notes_on_the_results": {"notes": ["Spin–orbit coupling is added to the collinear state by second variation. In r²SCAN the spin moments within atomic spheres are Gd 6.84 μB. Without spin–orbit coupling, and on a rough k-mesh, the gap is about 6.2 eV.", "The remaining notes are on the crystal's structure and ground state.", "The magnetic order is undecided, since the lowest states are too close to rank with confidence."]}, "run_times": {"this_property": ["r²SCAN single point with force-theorem magnetic anisotropy (10 atoms, 4×4×4 k-mesh, spin-polarised): 50 s on 4 vCPUs (Intel Xeon)."]}}